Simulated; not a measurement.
{"formula": "Na3TcN3", "space_group": "P2_1/c", "property": "band gap", "method": {"name": "HSE06, without phonons or spin–orbit coupling, but for the values that name the coupling", "program": "dft", "known_error": "In our tests on 150 semiconductors to which it gave 1 to 4 eV, HSE06 missed the measured gap by 0.3 eV on average, and was up to about 1 eV too narrow in ionic ones."}, "notes": ["HSE06's band edges were sought on its k-mesh, at points where the ground state's bands lie at or near their edges, and where its own levels pointed to a narrower gap. So a place that symmetry doesn't fix is usually taken from those bands, and is only rough.", "Coordinates of k are in the reciprocal axes of the conventional cell."], "values": {"band_gap_eV": 2.35, "gap_type": "indirect", "valence_top_at": "zone-boundary point k = (0.5, 0, 0)", "conduction_bottom_at": "Γ", "least_direct_gap_eV": 2.53, "least_direct_gap_at": "near k = (0.28, 0.03, −0.02)", "band_gap_with_spin_orbit_eV": 2.35}, "structure": {"cell": {"a": 6.671, "b": 6.276, "c": 9.958, "beta": 94.87}, "sites": [["Na", "4e", 0.0672, 0.1127, 0.1552], ["Na", "4e", 0.3619, 0.6899, 0.8099], ["Na", "4e", 0.3696, 0.1735, 0.9179], ["Tc", "4e", 0.1612, 0.587, 0.0641], ["N", "4e", 0.1214, 0.067, 0.3933], ["N", "4e", 0.2467, 0.6495, 0.533], ["N", "4e", 0.3151, 0.0532, 0.6857]], "relaxed_in": "r²SCAN", "starting_structure": "a guess, made by putting other elements into another crystal's structure, and relaxing or resizing it with learned potentials"}, "ground_state": {"method": "r²SCAN", "program": "dft", "energy_above_hull_meV_per_atom": 0, "band_gap_eV": 1.5, "magnetic_order": "none"}, "notes_on_the_results": {"notes": ["Spin–orbit coupling doesn't change the gap in r²SCAN on this structure, and so is taken not to change HSE06's.", "The remaining notes are on the crystal's structure and ground state.", "An estimate puts this formula's other structure higher. It rests on a stored DFT result in the DFT code's r²SCAN+rVV10, shifted by a fit to the scale of the DFT code's r²SCAN. Only the shift depends on a structure that a learned potential relaxed."]}, "run_times": {"this_property": ["HSE06 single point with band energies (28 atoms, 24 k-points, bands at 5 k-points): 51 s on 16 vCPUs (Intel Xeon).", "r²SCAN+SOC single point with band energies (28 atoms, 24 k-points, with a search for the band edges over many further k-points): 15 s on 16 vCPUs (Intel Xeon).", "Together these used 18 vCPU-minutes.", "Of these, the runs added for a study of the band edges with spin–orbit coupling (methods run: r²SCAN+SOC) used 4.0 vCPU-minutes.", "A calculation may also rest on runs that weren't added for it."]}}